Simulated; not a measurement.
{"formula": "GeNb4Te4", "space_group": "Pbam", "property": "orbital make-up of the electronic states", "method": {"name": "r²SCAN+rVV10, with Löwdin's projections of the states", "program": "our DFT code", "known_error": "In our tests on 61 crystals, our DFT code and VASP agreed within 0.05 eV on a centre and 1 point on a share nine times in ten, but another choice of orbitals often changes a share by 10 to 60% of itself, and typically moves a centre by 0.1 eV, or by 0.3 for an early metal's d and 0.7 for a metal's p."}, "notes": ["Our DFT code projects the states on free atoms' orbitals, made orthogonal by Löwdin's method, and our own script averages over energy, so counts and shares are approximate.", "A shell's centre is the mean energy of the middle 80% of its filled states, over all its element's atoms, and its marks are the means around their 10% and 90% points. Its count includes its share of the bonds, so a formally empty shell has one too.", "Energies are from the Fermi level, and states are counted down to −17 eV. A shell may have gaps between its marks, so its centre is a mean and needn't be a level. Weight in a distant band can pull a mark far out, and the centre too.", "Densities of states are of both spins, and are converged to about 5%, except beside narrow peaks and in dips. Those at the Fermi level are averaged over about 0.1 eV, so beside a steep edge they take in its tail.", "The rest of the states lies in shells that aren't named, such as most elements' outer s, or in no orbital, as between the atoms. Most metals' empty p shells aren't projected on, so their neighbours' counts and shares take in part of that weight.", "These states are calculated without spin–orbit coupling, which would split Te 5p."], "caution": "The crystal's structure or ground state is in some doubt; see the notes after the results.", "structure": {"cell": {"a": 10.658, "b": 18.436, "c": 4.879}, "sites": [["Ge", "4e", 0, 0, 0.25], ["Nb", "4g", 0.0636, 0.1224, 0], ["Nb", "4g", 0.2133, 0.9647, 0], ["Nb", "4h", 0.1058, 0.888, 0.5], ["Nb", "4h", 0.1948, 0.0619, 0.5], ["Te", "4g", 0.1768, 0.8126, 0], ["Te", "4g", 0.1705, 0.6037, 0], ["Te", "4h", 0.1031, 0.2069, 0.5], ["Te", "4h", 0.143, 0.4386, 0.5]], "relaxed_in": "r²SCAN+rVV10", "starting_structure": "a guess, made by putting other elements into another crystal's structure, and relaxing or resizing it with learned potentials"}, "values": {"filled_shells": {"Ge 4s": {"electrons_per_atom": 1.1, "centre_eV": -10.12, "lower_mark_eV": -12.2, "upper_mark_eV": -5.1}, "Ge 4p": {"electrons_per_atom": 2.7, "centre_eV": null, "lower_mark_eV": null, "upper_mark_eV": -2.5}, "Nb 4d": {"electrons_per_atom": 4.3, "centre_eV": -2.25, "lower_mark_eV": null, "upper_mark_eV": -0.5}, "Te 5s": {"electrons_per_atom": 1.8, "centre_eV": -11.15, "lower_mark_eV": -11.7, "upper_mark_eV": -7.4}, "Te 5p": {"electrons_per_atom": 4.2, "centre_eV": -2.71, "lower_mark_eV": -4.4, "upper_mark_eV": -0.7}}, "states_at_the_fermi_level_per_eV_per_atom": 0.15, "mean_states_per_eV_per_atom_in_ranges_from_the_fermi_level": {"−1.5 to 0 eV": 0.78, "−0.3 to 0 eV": 0.52, "0 to 0.3 eV": 0.12, "0 to 1.5 eV": 0.4}, "shares_at_the_fermi_level_percent": {"Nb 4d": 66, "Te 5p": 29, "Te 5s": 1, "the rest": 4}, "states_at_the_fermi_level_per_eV_per_atom_of_its_element": {"Ge 4s": 0.003, "Ge 4p": 0.003, "Nb 4d": 0.23, "Te 5s": 0.003, "Te 5p": 0.1}}, "ground_state": {"method": "r²SCAN+rVV10", "program": "our DFT code", "energy_above_hull_meV_per_atom": 0, "magnetic_order": "none"}, "notes_on_the_results": {"notes": ["Part of Ge 4p lies far down, among the s bands, which pull its lower mark down to −8.4 eV, and can pull its centre too, which comes out at −4.38 eV, so neither is given as a value.", "Part of Nb 4d lies far down, among the s bands, which pull its lower mark down to −6.2 eV, so that isn't given as a value.", "Within 1.5 eV of the Fermi level the density of states, per eV and atom and averaged over about 0.1 eV, is highest (1.31) at −0.70 eV. It stays above half of that from −1.13 to −0.23 eV. Within 1.5 eV of the Fermi level it is lowest (0.11) at +0.40 eV.", "The remaining notes are on the crystal's structure and ground state.", "The ground state's bands, in r²SCAN+rVV10, touch or overlap only slightly, and that functional can close a real gap."]}, "run_times": {"this_property": ["Our DFT code, r²SCAN+rVV10 single point with density of states (36 atoms, 84 k-points, 392-point k-mesh for the density of states): 8.2 min on 16 vCPUs (Intel Xeon)."]}}